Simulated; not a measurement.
{"formula": "Ta4RhPt3", "space_group": "C2/m", "property": "orbital make-up of the electronic states", "method": {"name": "r²SCAN, with Löwdin's projections of the states", "program": "our DFT code", "known_error": "In our tests on 61 crystals, our DFT code and VASP agreed within 0.05 eV on a centre and 1 point on a share nine times in ten, but another choice of orbitals often changes a share by 10 to 60% of itself, and typically moves a centre by 0.1 eV, or by 0.3 for an early metal's d and 0.7 for a metal's p."}, "notes": ["Our DFT code projects the states on free atoms' orbitals, made orthogonal by Löwdin's method, and our own script averages over energy, so counts and shares are approximate.", "A shell's centre is the mean energy of the middle 80% of its filled states, over all its element's atoms, and its marks are the means around their 10% and 90% points. Its count includes its share of the bonds, so a formally empty shell has one too.", "Energies are from the Fermi level, and states are counted down to −12 eV, or −17 for Ta 5d. A shell may have gaps between its marks, so its centre is a mean and needn't be a level. Weight in a distant band can pull a mark far out, and the centre too.", "Densities of states are of both spins, and are converged to about 5%, except beside narrow peaks and in dips. Those at the Fermi level are averaged over about 0.1 eV, so beside a steep edge they take in its tail.", "The rest of the states lies in shells that aren't named, such as most elements' outer s, or in no orbital, as between the atoms. Most metals' empty p shells aren't projected on, so their neighbours' counts and shares take in part of that weight.", "These states are calculated without spin–orbit coupling, which would split Pt 5d and Ta 5d."], "structure": {"cell": {"a": 9.021, "b": 3.974, "c": 7.944, "beta": 116.14}, "sites": [["Ta", "4i", 0.2483, 0, 0.3727], ["Ta", "4i", 0.2519, 0, 0.8772], ["Rh", "2a", 0, 0, 0], ["Pt", "2c", 0, 0, 0.5], ["Pt", "4i", 0.5004, 0, 0.2502]], "relaxed_in": "r²SCAN", "starting_structure": "a guess, made by putting other elements into another crystal's structure, and relaxing or resizing it with learned potentials"}, "values": {"filled_shells": {"Ta 5d": {"electrons_per_atom": 4.0, "centre_eV": -2.72, "lower_mark_eV": -6.0, "upper_mark_eV": -0.5}, "Rh 4d": {"electrons_per_atom": 8.2, "centre_eV": -3.16, "lower_mark_eV": -5.4, "upper_mark_eV": -1.4}, "Pt 5d": {"electrons_per_atom": 8.8, "centre_eV": -4.4, "lower_mark_eV": -6.2, "upper_mark_eV": -2.2}}, "states_at_the_fermi_level_per_eV_per_atom": 0.56, "mean_states_per_eV_per_atom_in_ranges_from_the_fermi_level": {"−1.5 to 0 eV": 0.77, "−0.3 to 0 eV": 0.6, "0 to 0.3 eV": 0.52, "0 to 1.5 eV": 0.64}, "shares_at_the_fermi_level_percent": {"Ta 5d": 66, "Pt 5d": 16, "Rh 4d": 8, "the rest": 11}, "states_at_the_fermi_level_per_eV_per_atom_of_its_element": {"Ta 5d": 0.74, "Rh 4d": 0.34, "Pt 5d": 0.23}}, "ground_state": {"method": "r²SCAN", "program": "our DFT code", "energy_above_hull_meV_per_atom": 0, "magnetic_order": "none"}, "notes_on_the_results": {"notes": ["Within 1.5 eV of the Fermi level the density of states, per eV and atom and averaged over about 0.1 eV, is highest (1.10) at −1.45 eV. Within 1.5 eV of the Fermi level it is lowest (0.49) at +0.30 eV."]}, "run_times": {"this_property": ["Our DFT code, r²SCAN single point with density of states (8 atoms, 10×10×10 k-mesh, 19×19×19 k-mesh for the density of states): 89 s on 16 vCPUs (AMD EPYC)."]}}